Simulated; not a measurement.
{"film": "amorphous In–W oxide (In:W = 5:1)", "defect": "an oxygen vacancy", "series": "Oxygen vacancies in amorphous In–W oxide (In:W = 5:1), from site to site", "method": "Plane-wave PAW DFT in our DFT code, at the one k-point (¼, ¼, ¼) and at the film's own fixed lattice. r²SCAN found the structures, with the middle of a smooth cutoff at 330 eV in the searches and then at 540 eV. HSE06, DD-PBE0 and HISS are single points at those structures, at 510 eV. DD-PBE0 has 1/ε∞ = 0.258 of exact exchange, by the film's calculated ε∞, and HISS is a double range-separated hybrid. An even number of electrons was relaxed without spin, and then tested for a lower magnetic state in r²SCAN, but in the hybrids' single points only at saddles with a narrow gap, and where W has about a fifth or more of r²SCAN's highest filled level. \"HSE06, relaxed\" is no single point, but has each structure converged again in HSE06. At each charge DFT relaxed starting structures about the site, and for a full shell that stayed there a learned potential proposed more. The lowest form at the site was taken, which needn't be the lowest in the cell. Where hops were searched, it then settled, step by step, into any lower minimum that it reaches with its electrons kept, either over less than 0.2 eV or, if that minimum is no hop away, by a way no higher than its lowest hop. Values are for the settled form unless they say otherwise. No search was made for single electrons on one or two W ions, which r²SCAN may not hold. A vacancy lies at that O site of the perfect film which is left over when all O are matched to those by the least movement, so it can move while trapped electrons stay on some of the same metals. An ionised one often settles at another site, and its main level then includes that move. Annealing, which wasn't done, would let an ionised one find lower sites and the glass close up further about it, and so raise its levels. Where no other start held two electrons, some moved metals or an O by 1 to 3 Å to make room for them, and how fast such a form arises is unknown. A hop moves an O or H by over 1.5 Å to another site, or changes what an H is bonded to. It keeps any trapped electrons at every minimum and saddle on its way, and in r²SCAN has a barrier back of at least 0.15 eV. Its barrier is r²SCAN's highest saddle over the start, with no zero-point energy or correction for images. Where it has several, those within 0.1 eV of that one were tested too, and some lower ones, as where its prefactor is large. Its rate adds the waiting time over any of them that lengthens the wait by a quarter or more in some method. An untested one may still be the slowest. A rate is along that one way, and counts no time in any minimum but the start. A hop's end may fall further. A single hop may be undone, so these aren't the activation energies of diffusion. Climbing-image nudged elastic bands (NEBs) ran towards the likeliest neighbouring minima. A saddle was sought at each hump, and any that converged was relaxed down both sides, until saddles, or NEBs with no hump, joined the two ends, or a few rounds had run. The lowest hops found are given, with each sort of end in turn. Rates are from harmonic transition-state theory with quantum modes and no thermal expansion, times Skodje and Truhlar's tunnelling factor for a parabolic barrier. A prefactor is one saddle's rate divided by exp(−barrier/kT), so it includes the zero-point energy, which the barrier leaves out. Every method's rate has r²SCAN's prefactor, in which any other mode within 15 cm⁻¹ of zero counts as 15. The modes are the whole cell's, at the lower cutoff. Structures and charges are r²SCAN's. A metal counts as bonded to O and to H within 2.65 and 2.45 Å for In and 2.55 and 2.25 Å for W. A bond to O is broken or made if it passes that by 0.15 Å on both sides. Coordinates are in Å from the O, the vacant site, the H or the middle of two H.", "film's_making": "The film is modelled by 6 cubic and periodic cells of 165 atoms, with no surface and no hydrogen of their own. They're fully oxidised (In at +3, W at +6), so no cation dopes them, and they have no carriers. A learned potential cooled each from a melt, at 30 K/ps from 1,900 to 700 K, at no pressure. Its cations began mixed at random, and cells so small can't show whether they would separate. r²SCAN relaxed the cells to zero pressure, though a cube keeps a shear stress, mostly of 1 to 2 GPa, and aged them: it put a vacancy (neutral, and +2) or a proton at each O, or a hydride beside each metal atom, relaxed, undid that and relaxed again, and kept forms that were over 0.04 eV lower with no O–O or metal–metal bond. A wider search can still find lower ones. A sputtered or ALD film isn't made so, and its structure may differ.", "known_errors": "A random sample of defects was repeated, across some tens of amorphous oxides of In or Sn with various other cations. At the same structures, 55 r²SCAN barriers differed in VASP by 0.04 eV (root mean square; 5% of their mean). Against the RPA at the same structures, 227 barriers differed by 14% of their mean in r²SCAN, 8% in HSE06, 7% in DD-PBE0 and 18% in HISS (root mean squares). On average r²SCAN's were 7% lower, and HISS's 7% higher. The following tests are of the same methods in amorphous In–Ga–Zn oxides, and not in this film. At 34 sites r²SCAN's search was repeated with twice the effort and another seed. Of their 50 lowest barriers, 37 stayed within 0.05 eV. The rest moved by a median of 24%, and three several-fold, mostly as the defect began in another form. At the full cutoff and with opposite finite differences, 12 hops' r²SCAN prefactors moved by 0.08 of a decade (root mean square; 20%), but the harmonic approximation itself wasn't tested. Converged again in cells eight times as large, in r²SCAN at the lower cutoff, 61 barriers moved by 0.10 eV (root mean square; 12% of their mean), and most where the defect rearranges the film widely. Nine more had saddles whose filled level lay over r²SCAN's conduction edge or within 0.3 eV of it, and at least four of those ionised. Even with their electrons kept at the defect, the nine fell by 25% on average (17% in HSE06 at those structures), and two by over 75%. ", "lab_check": "Nothing that this method gives for defects in this film has been checked against measurements. Against six measured amorphous oxides with Sn or Mg, HSE06's gaps were on average 31% too narrow, and HISS's and DD-PBE0's 12 and 15% off (root mean squares). What follows is of the same method in oxides of In, Ga and Zn alone. We found no measured barrier or rate that is known to be this defect's, so these values are unchecked. Models of films' anneals and transistors' drift that were built on like calculations have missed their tests against measurements.", "cell": {"atoms": "In50 W10 O105", "side_Å": 13.16, "film's_density_g/cm³": 6.73}, "site": "cell 4, site 111 (In2W2), an O that was chosen at random, apart from its cell's others, but its defect then led to a lower form of the cell, in which it needn't be a typical one", "charges": [{"charge": "+2", "start": {"vacant_O_site_in_the_perfect_film,_which_isn't_the_chosen_one": {"its_metals_(and_how_many_O_each_has)": "W at 1.83 Å (6 O), In at 2.35 Å (6 O), In at 2.37 Å (7 O)", "Bader_charge_e": -1.15, "electron's_potential_energy_over_the_mean_at_O_eV": -0.31}}, "search": "14 relaxations at neighbouring places, 33 NEBs and 33 saddles", "hops": [{"hop": "the vacancy moves", "saddles_on_the_way": 3, "film's_change": {"furthest_move": "O by 1.90 Å", "move_over_0.5_Å": "7 O and 1 In", "bonds_broken": "7 In–O", "bonds_made": "6 In–O and 1 W–O"}, "saddle": {"its_unstable_mode_moves_most": "O", "moving_O's_metals": "In at 2.12 Å (5 O), In at 2.21 Å (6 O), In at 2.40 Å (6 O)", "atoms_within_3.5_Å_of_the_moving_O_xyz": "O 0.00 0.00 0.00; In 0.56 -2.03 0.20; In -0.20 1.72 -1.37; In 2.16 0.77 0.73; In -2.33 0.97 0.92; O 1.03 2.50 0.22; O 1.99 -1.24 1.77; O -1.68 2.61 -0.24; O 1.09 0.45 -2.94; O 2.45 -1.76 -0.99; O -0.82 -2.52 1.74; O 3.03 0.72 -1.32; O -3.35 0.12 -0.79", "imaginary_wavenumber_cm⁻¹": 49}, "end": {"metals_about_the_emptied_site": "In4"}, "end_over_the_start_eV": {"r²SCAN": 0.31, "HSE06": 0.36, "DD-PBE0": 0.36, "HISS": 0.34}, "barrier_eV": {"r²SCAN": 0.57, "HSE06": 0.66, "DD-PBE0": 0.67, "HISS": 0.7, "HSE06, relaxed": 0.62}, "barrier's_range_across_methods": {"eV": 0.12, "percent_of_their_mean": 19}, "repeats": [{"method": "Exact exchange with RPA correlation in our DFT code, on r²SCAN's orbitals, with a screening cutoff of 200 eV and at the same k-point and structures. The program warns of so coarse a mesh, but in one InGaZnO₄ cell a 2×2×2 one moved a level and two barriers by under 0.01 eV (about 1% of a barrier).", "barrier_eV": 0.64}], "zero-point_change_eV": -0.05, "rates": {"100 °C": {"prefactor_THz": 51.0, "log10_of_the_rate_per_second": {"r²SCAN": 6.0, "HSE06": 4.8, "DD-PBE0": 4.7, "HISS": 4.3, "HSE06, relaxed": 5.3}, "range_in_decades": 1.6}, "250 °C": {"prefactor_THz": 43.0, "log10_of_the_rate_per_second": {"r²SCAN": 8.1, "HSE06": 7.3, "DD-PBE0": 7.2, "HISS": 6.9, "HSE06, relaxed": 7.6}, "range_in_decades": 1.2}, "400 °C": {"prefactor_THz": 40.0, "log10_of_the_rate_per_second": {"r²SCAN": 9.3, "HSE06": 8.7, "DD-PBE0": 8.6, "HISS": 8.4, "HSE06, relaxed": 8.9}, "range_in_decades": 0.9}}, "notes": ["At the end, relaxing in HSE06 led to another structure, with a move of 0.6 Å, so that has no value."]}, {"hop": "the vacancy moves", "saddles_on_the_way": 1, "film's_change": {"furthest_move": "O by 1.72 Å", "move_over_0.5_Å": "4 O", "bonds_broken": "1 In–O", "bonds_made": "1 In–O and 2 W–O"}, "saddle": {"its_unstable_mode_moves_most": "O", "moving_O's_metals": "In at 2.05 Å (5 O), In at 2.11 Å (5 O)", "atoms_within_3.5_Å_of_the_moving_O_xyz": "O 0.00 0.00 0.00; In -0.41 -2.01 0.07; In -0.08 1.55 -1.42; O 1.34 2.22 0.10; W 2.51 0.97 0.87; O -1.40 2.57 0.07; In -2.55 1.09 1.16; O 0.17 -2.23 2.13; In 0.09 -0.47 3.09; O 2.87 -0.80 1.05; O 1.58 0.89 2.60; O -1.07 1.26 2.75; O -1.00 -2.65 -1.79; O -3.11 -0.87 0.93; O 1.77 1.12 -2.63", "imaginary_wavenumber_cm⁻¹": 135}, "end": {"metals_about_the_emptied_site": "In4"}, "end_over_the_start_eV": {"r²SCAN": -0.02, "HSE06": 0.01, "DD-PBE0": 0.01, "HISS": 0.06, "HSE06, relaxed": -0.04}, "barrier_eV": {"r²SCAN": 0.68, "HSE06": 0.76, "DD-PBE0": 0.77, "HISS": 0.87, "HSE06, relaxed": 0.75}, "barrier's_range_across_methods": {"eV": 0.19, "percent_of_their_mean": 24}, "zero-point_change_eV": -0.03, "rates": {"100 °C": {"prefactor_THz": 42.0, "log10_of_the_rate_per_second": {"r²SCAN": 4.4, "HSE06": 3.3, "DD-PBE0": 3.3, "HISS": 1.9, "HSE06, relaxed": 3.5}, "range_in_decades": 2.5}, "250 °C": {"prefactor_THz": 38.0, "log10_of_the_rate_per_second": {"r²SCAN": 7.0, "HSE06": 6.2, "DD-PBE0": 6.2, "HISS": 5.2, "HSE06, relaxed": 6.4}, "range_in_decades": 1.8}, "400 °C": {"prefactor_THz": 36.0, "log10_of_the_rate_per_second": {"r²SCAN": 8.5, "HSE06": 7.9, "DD-PBE0": 7.8, "HISS": 7.1, "HSE06, relaxed": 8.0}, "range_in_decades": 1.4}}}, {"hop": "the vacancy moves", "saddles_on_the_way": 5, "at_the_highest": "a rearrangement on the way", "film's_change": {"furthest_move": "O by 3.00 Å", "move_over_0.5_Å": "12 O and 4 In", "bonds_broken": "11 In–O and 2 W–O", "bonds_made": "11 In–O and 3 W–O"}, "saddle": {"its_unstable_mode_moves_most": "O", "moving_O's_metals": "In at 2.16 Å (5 O), In at 2.21 Å (6 O), W at 2.36 Å (5 O), W at 2.51 Å (5 O)", "atoms_within_3.5_Å_of_the_moving_O_xyz": "O 0.00 0.00 0.00; In 0.50 -1.31 -1.64; In 0.21 2.16 0.38; W -2.21 0.35 0.73; W 1.42 -1.44 1.50; O -1.19 1.22 1.92; O 2.25 0.12 1.31; O -2.08 -1.43 0.65; O 0.51 -2.55 0.37; O -2.35 1.27 -0.81; O 2.36 -0.34 -1.85; O -0.36 2.74 -1.82; O 2.07 2.69 -0.38; In 3.33 0.93 -0.37", "imaginary_wavenumber_cm⁻¹": 91}, "end": {"metals_about_the_emptied_site": "In3W"}, "end_over_the_start_eV": {"r²SCAN": 0.11, "HSE06": -0.16, "DD-PBE0": -0.17, "HISS": -0.47, "HSE06, relaxed": -0.17}, "barrier_eV": {"r²SCAN": 1.17, "HSE06": 1.1, "DD-PBE0": 1.11, "HISS": 1.05, "HSE06, relaxed": 1.07}, "barrier's_range_across_methods": {"eV": 0.12, "percent_of_their_mean": 11}, "zero-point_change_eV": -0.02, "other_saddles_that_slow_it": [{"over_r²SCAN's_highest_eV": {"r²SCAN": -0.03, "HSE06": -0.07, "DD-PBE0": -0.08, "HISS": -0.16}, "imaginary_wavenumber_cm⁻¹": 38, "zero-point_change_eV": -0.01, "prefactor_THz": {"100 °C": 40.0, "250 °C": 39.0, "400 °C": 38.0}}, {"over_r²SCAN's_highest_eV": {"r²SCAN": -0.03, "HSE06": -0.18, "DD-PBE0": -0.19, "HISS": -0.35}, "imaginary_wavenumber_cm⁻¹": 47, "zero-point_change_eV": 0.03, "prefactor_THz": {"100 °C": 0.92, "250 °C": 1.0, "400 °C": 1.1}}], "rates": {"100 °C": {"prefactor_THz": 36.0, "log10_of_the_rate_per_second": {"r²SCAN": -3.4, "HSE06": -1.4, "DD-PBE0": -1.5, "HISS": -0.6, "HSE06, relaxed": -0.9}, "range_in_decades": 2.7}, "250 °C": {"prefactor_THz": 34.0, "log10_of_the_rate_per_second": {"r²SCAN": 1.1, "HSE06": 2.7, "DD-PBE0": 2.7, "HISS": 3.4, "HSE06, relaxed": 3.0}, "range_in_decades": 2.3}, "400 °C": {"prefactor_THz": 33.0, "log10_of_the_rate_per_second": {"r²SCAN": 3.5, "HSE06": 4.9, "DD-PBE0": 4.9, "HISS": 5.6, "HSE06, relaxed": 5.1}, "range_in_decades": 2.1}}, "notes": ["Its rates count the other saddles given too, while the barrier and the prefactor beside them are those of r²SCAN's highest alone. A height over it is from single points at both saddles, as the search left them, with spin tested only at a narrow gap. Relaxed HSE06 takes HSE06's."]}]}, {"charge": "0", "start": {"vacant_O_site_in_the_perfect_film": {"its_metals_(and_how_many_O_each_has)": "In at 2.08 Å (7 O), W at 2.19 Å (6 O), W at 2.32 Å (5 O), In at 2.33 Å (7 O)", "Bader_charge_e": -1.3, "electron's_potential_energy_over_the_mean_at_O_eV": 0.21}, "trapped_electrons": {"of_the_highest_filled_level": "In with 3 O has 38% (and gains 1.03 e), W with 5 O has 5% (and gains 0.16 e)", "closest_of_those_metals": "In–W at 3.23 Å, against 3.35 in the perfect film"}}, "search": "14 relaxations at neighbouring places, 13 NEBs and 18 saddles", "ionising": "It can give electrons to the conduction band. In r²SCAN the lowest such way found has its top 0.35 eV over the start. That is only an upper bound, and has no rate, since the band lies well over its true edge at this k-point. That way is lower than any hop that was found at this charge, so in r²SCAN it would probably ionise first.", "hops": [{"hop": "the vacancy moves", "saddles_on_the_way": 1, "film's_change": {"furthest_move": "O by 3.62 Å", "move_over_0.5_Å": "7 O and 1 In", "bonds_broken": "9 In–O", "bonds_made": "7 In–O and 2 W–O"}, "saddle": {"its_unstable_mode_moves_most": "O", "moving_O's_metals": "In at 2.06 Å (5 O), In at 2.12 Å (5 O), In at 2.55 Å (6 O)", "atoms_within_3.5_Å_of_the_moving_O_xyz": "O 0.00 0.00 0.00; In -0.04 1.37 -1.55; In -0.16 -2.11 0.05; In -2.25 0.48 1.09; O 2.11 -1.54 0.05; O -1.29 2.36 0.21; O 1.40 0.36 2.28; W 2.67 -0.09 0.99; In -2.78 -0.03 -1.60; O -1.05 0.84 2.92; O 1.75 0.64 -2.64; O 0.21 -2.49 2.10; O -1.05 -2.74 -1.72; In -0.30 2.76 1.99", "imaginary_wavenumber_cm⁻¹": 166}, "end": {"trapped_electrons": {"of_the_highest_filled_level": "In with 3 O has 23% (and gains 0.69 e), In with 5 O has 11% (and gains 0.31 e)", "closest_of_those_metals": "In–In at 2.89 Å, against 3.19 in the perfect film"}, "metals_about_the_emptied_site": "In4"}, "end_over_the_start_eV": {"r²SCAN": -0.5, "HSE06": -0.57, "DD-PBE0": -0.57, "HISS": -0.66, "HSE06, relaxed": -0.58}, "barrier_eV": {"r²SCAN": 2.73, "HSE06": 2.99, "DD-PBE0": 3.04, "HISS": 3.49}, "barrier's_range_across_methods": {"eV": 0.76, "percent_of_their_mean": 25}, "repeats": [{"method": "Exact exchange with RPA correlation in our DFT code, on r²SCAN's orbitals, with a screening cutoff of 200 eV and at the same k-point and structures. The program warns of so coarse a mesh, but in one InGaZnO₄ cell a 2×2×2 one moved a level and two barriers by under 0.01 eV (about 1% of a barrier).", "barrier_eV": 3.12}], "zero-point_change_eV": -0.1, "rates": {"100 °C": {"prefactor_THz": 2100.0, "log10_of_the_rate_per_second": {"r²SCAN": -21.6, "HSE06": -25.1, "DD-PBE0": -25.7, "HISS": -31.9}, "range_in_decades": 10.3}, "250 °C": {"prefactor_THz": 1400.0, "log10_of_the_rate_per_second": {"r²SCAN": -11.2, "HSE06": -13.7, "DD-PBE0": -14.1, "HISS": -18.5}, "range_in_decades": 7.3}, "400 °C": {"prefactor_THz": 1200.0, "log10_of_the_rate_per_second": {"r²SCAN": -5.4, "HSE06": -7.3, "DD-PBE0": -7.7, "HISS": -11.1}, "range_in_decades": 5.7}}, "notes": ["At the saddle, relaxing in HSE06 led to another structure, with a move of 0.5 Å, so that has no value.", "Its prefactor is unusually large, as the modes are much softer at the saddle. The harmonic rate may be too high."]}], "notes": ["The search went on past any minimum in which its electrons stayed on the same two metals, or in the same lone pair of a Sn, Sb or Ge, and counted that as its own site."]}], "note_on_the_runs": "A run of rough relaxations has up to four, with the time of all and the steps of the longest.", "run_times": ["rough r²SCAN relaxations of a search, in our DFT code, 30 runs (164 atoms): 151 to 2,229 s each on 4 vCPUs (AMD EPYC, AMD EPYC 9755, Intel Xeon).", "rough r²SCAN bands, with their saddles and descents, in our DFT code, 150 runs (164 atoms): 200 to 9,129 s each on 4 vCPUs (AMD EPYC, AMD EPYC 9755, Intel Xeon).", "r²SCAN saddle search and single point, in our DFT code, 5 runs (164 atoms): 440 to 714 s each on 8 vCPUs (AMD EPYC, Intel Xeon).", "single points in HSE06, DD-PBE0, HISS, with the search for lower states, in our DFT code, 8 runs (164 atoms): 47 to 127 s each on one H100.", "HSE06 saddle search and single point, in our DFT code, 4 runs (164 atoms): 40 to 81 s each on one H100.", "r²SCAN relaxation and single point, in our DFT code, 4 runs (164 atoms): 366 to 540 s each on 8 vCPUs (AMD EPYC, Intel Xeon).", "HSE06 relaxation and single point, in our DFT code, 4 runs (164 atoms): 29 to 41 s each on one H100.", "the whole cell's rough r²SCAN force constants, by finite differences, in our DFT code, 8 runs (164 atoms): 181 to 253 s each on one H100.", "single point with r²SCAN, then the RPA, in our DFT code, 4 runs (164 atoms): 320 to 329 s each on one H100.", "single points in r²SCAN, HSE06, DD-PBE0, HISS, with the search for lower states, in our DFT code, 3 runs (164 atoms): 47 to 73 s each on one H100."]}